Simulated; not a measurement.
{"formula": "Pd4Sb", "space_group": "P-1", "property": "plasma frequency and Fermi velocity", "method": {"name": "r²SCAN", "program": "The DFT code and BoltzTraP2 26.3.1", "known_error": "In our tests on 28 metals, its plasma frequencies missed the measured ones by 13% in the median and were mostly too high, most of all in the magnets Fe and FeSn, at 1.7 and 2.6 times the measured."}, "notes": ["BoltzTraP2 interpolated the bands from 5266 irreducible k-points. The sums over the Fermi surface are at 300 K, without spin–orbit coupling. The plasma frequency is Drude's, unscreened. All electrons are taken to have one mean free path λ, which isn't calculated. Correlations that make electrons heavier are left out."], "values": {"plasma_frequency_eV": 4.67, "rms_fermi_velocity_1e5_m_per_s": 5.47, "resistivity_times_mean_free_path_1e-16_ohm_m2": 12.9, "lowest_plasma_frequency_eV": 4.05, "highest_plasma_frequency_eV": 5.09, "resistivity_times_mean_free_path_along_best_axis_1e-16_ohm_m2": 11.4, "resistivity_times_mean_free_path_along_worst_axis_1e-16_ohm_m2": 16.4}, "structure": {"cell": {"a": 4.827, "b": 4.903, "c": 7.47, "alpha": 80.69, "beta": 74.04, "gamma": 72.23}, "sites": [["Pd", "2i", 0.0302, 0.2566, 0.3887], ["Pd", "2i", 0.2107, 0.2096, 0.9942], ["Pd", "2i", 0.4001, 0.6938, 0.8185], ["Pd", "2i", 0.4475, 0.2359, 0.5971], ["Sb", "2i", 0.1391, 0.7591, 0.2298]], "relaxed_in": "r²SCAN", "starting_structure": "a guess, made by putting other elements into another crystal's structure, and relaxing or resizing it with learned potentials"}, "ground_state": {"method": "r²SCAN", "program": "dft", "energy_above_hull_meV_per_atom": 6, "magnetic_order": "none"}, "notes_on_the_results": {"notes": ["The plasma frequency is 5.09 eV at 19° from [111], 4.82 at 19° from the normal to the ab plane and 4.05 at 12° from [1−10], with a root mean square of 4.67. On their own k-mesh, these sums have 0.45 states per eV and atom at the Fermi level.", "The resistivity times λ is 11.4 × 10⁻¹⁶ Ω m² at 6° from [111], 12.0 at 18° from [11−1] and 16.4 at 13° from [1−10], with a harmonic mean of 12.9."]}, "run_times": {"this_property": ["r²SCAN single point with band energies, 13 runs (10 atoms, 315 k-points): from 18 s (bands at 877 k-points) to 59 s (bands at 320 k-points) on 16 vCPUs, summing to 6.6 min.", "BoltzTraP2, band interpolation and Boltzmann transport, 3 runs (10 atoms, 6 bands): from 5 s (266 irreducible k-points) to 16 s (1,938 irreducible k-points) on 4 vCPUs (Intel Xeon), summing to 27 s.", "BoltzTraP2, band interpolation and Boltzmann transport (10 atoms, 6 bands, 5,266 irreducible k-points): 60 s on 32 vCPUs (Intel Xeon).", "Together these used 2.3 vCPU-hours."]}}